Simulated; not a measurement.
{"series": "Wet etching by water, helped by H₃PO₄, with 3 further water molecules: Si–NHSiH₃, with NH₂ or CH₃ on the centre", "what_changes": "the number of CH₃ groups on the centre", "about": "These values are gathered from the members' own records, and the series may have further members that aren't given here. A pair of members is compared in the methods that have both. The methods disagree on it if two put it in opposite orders, each by more than any stated margin, and it's otherwise too close to tell if one is within that margin. Signs are counted likewise. A percentage is null where the mean size is within the margin. Agreement between methods doesn't show that they're right.", "quantities": [{"quantity": "the free-energy barrier at 25 °C, in kJ/mol, as the largest rise from the separate reactants, their complex or an intermediate", "methods_and_checks": ["Each cluster is a free molecule, whose name gives the bond that breaks after a dash, or as atoms 1 and 2 of its SMILES, and one step's rate isn't a film's etch rate. The functionals' values are def2-TZVPD single points by PySCF 2.15.1, in SMD water unless another continuum is named, on B3LYP-D4's structures, which a learned potential proposed, and with B3LYP-D4's vibrations. Any CCSD(T) is Psi4 1.11's DLPNO, with MP2's correction to the basis limit and ωB97M-V's solvation. The separate reactants are the cluster alone, and the etchant with its waters, each at 1 mol/L but for water, which is pure. Every method's barrier is along the path whose top is the lowest found by ωB97M-V, though it may start from a minimum beside that path, and every method's highest free energy is on that same path, which needn't be the lowest by the other methods. These calculations missed their check against measurements. ωB97M-V's barriers are 13 kJ/mol (17%) off on average for molecules in water, and order 49 of 53 clearly different pairs rightly, but its differences are about as far off as the measured ones are large. Against films' etch rates it's 27 kJ/mol (30%) off for Si, Ge and their compounds, and 44 (54%) too low for metals' oxides. It orders only 24 of 35 clear pairs of films rightly, and wrongly makes nitride faster than silica in dilute HF, and Ge slower than Si in H₂O₂.", "Water's own path also runs in such a bath, so a barrier above water's doesn't mean that this etchant slows the step."]}, {"quantity": "the path's highest free energy above the separate reactants at 25 °C, in kJ/mol", "methods_and_checks": ["Each cluster is a free molecule, whose name gives the bond that breaks after a dash, or as atoms 1 and 2 of its SMILES, and one step's rate isn't a film's etch rate. The functionals' values are def2-TZVPD single points by PySCF 2.15.1, in SMD water unless another continuum is named, on B3LYP-D4's structures, which a learned potential proposed, and with B3LYP-D4's vibrations. Any CCSD(T) is Psi4 1.11's DLPNO, with MP2's correction to the basis limit and ωB97M-V's solvation. The separate reactants are the cluster alone, and the etchant with its waters, each at 1 mol/L but for water, which is pure. Every method's barrier is along the path whose top is the lowest found by ωB97M-V, though it may start from a minimum beside that path, and every method's highest free energy is on that same path, which needn't be the lowest by the other methods. These calculations missed their check against measurements. ωB97M-V's barriers are 13 kJ/mol (17%) off on average for molecules in water, and order 49 of 53 clearly different pairs rightly, but its differences are about as far off as the measured ones are large. Against films' etch rates it's 27 kJ/mol (30%) off for Si, Ge and their compounds, and 44 (54%) too low for metals' oxides. It orders only 24 of 35 clear pairs of films rightly, and wrongly makes nitride faster than silica in dilute HF, and Ge slower than Si in H₂O₂.", "Water's own path also runs in such a bath, so a barrier above water's doesn't mean that this etchant slows the step."], "members": [{"member": "Si(NH₂)₃–NHSiH₃", "ωB97M-V": 5.1, "PBE0-D3(BJ)": 2.6, "r²SCAN-D4": 1.7, "LC-ωPBE-D3(BJ)": -1.5, "ωB97M-V in C-PCM": 17.1}, {"member": "Si(CH₃)(NH₂)₂–NHSiH₃", "ωB97M-V": 19.4, "PBE0-D3(BJ)": 15.5, "r²SCAN-D4": 15.2, "LC-ωPBE-D3(BJ)": 12.9, "ωB97M-V in C-PCM": 37.8}, {"member": "Si(CH₃)₂(NH₂)–NHSiH₃", "ωB97M-V": 26.6, "PBE0-D3(BJ)": 16.7, "r²SCAN-D4": 16.9, "LC-ωPBE-D3(BJ)": 15.2, "ωB97M-V in C-PCM": 42.2}, {"member": "Si(CH₃)₃–NHSiH₃", "ωB97M-V": 47.9, "PBE0-D3(BJ)": 50.5, "r²SCAN-D4": 48.1, "LC-ωPBE-D3(BJ)": 47.8, "ωB97M-V in C-PCM": 63.7}], "agreement": {"margin": 4.0, "all methods": {"on_each_member's_sign": {"agree": 3, "disagree": 0, "too_close_to_tell": 1}, "on_each_pair's_order": {"agree": 5, "disagree": 0, "too_close_to_tell": 1}}, "PBE0-D3(BJ) against ωB97M-V": {"on_each_member's_sign": {"agree": 3, "disagree": 0, "too_close_to_tell": 1}, "on_each_pair's_order": {"agree": 5, "disagree": 0, "too_close_to_tell": 1}, "mean_difference": -3.42, "mean_absolute_difference_as_percent_of_the_mean_size": 19.1, "mean_absolute_difference_in_changes_between_members_as_percent_of_their_mean_size": 28.7}, "r²SCAN-D4 against ωB97M-V": {"on_each_member's_sign": {"agree": 3, "disagree": 0, "too_close_to_tell": 1}, "on_each_pair's_order": {"agree": 5, "disagree": 0, "too_close_to_tell": 1}, "mean_difference": -4.27, "mean_absolute_difference_as_percent_of_the_mean_size": 17.7, "mean_absolute_difference_in_changes_between_members_as_percent_of_their_mean_size": 22.5}, "LC-ωPBE-D3(BJ) against ωB97M-V": {"on_each_member's_sign": {"agree": 3, "disagree": 0, "too_close_to_tell": 1}, "on_each_pair's_order": {"agree": 5, "disagree": 0, "too_close_to_tell": 1}, "mean_difference": -6.15, "mean_absolute_difference_as_percent_of_the_mean_size": 24.8, "mean_absolute_difference_in_changes_between_members_as_percent_of_their_mean_size": 25.1}, "ωB97M-V in C-PCM against ωB97M-V": {"on_each_member's_sign": {"agree": 4, "disagree": 0}, "on_each_pair's_order": {"agree": 6, "disagree": 0}, "mean_difference": 15.5, "mean_absolute_difference_as_percent_of_the_mean_size": 62.4, "mean_absolute_difference_in_changes_between_members_as_percent_of_their_mean_size": 14.3}}}]}